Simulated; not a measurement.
{"property": "nucleation of a metal on a surface: a small cluster, flat against heaped", "metal": "W", "atoms": 6, "substrate": "Pt(111)", "series": ["W clusters on Pt(111), by the number of atoms", "Clusters of 6 atoms on Pt(111), by the metal", "Clusters of 6 W atoms, by the substrate"], "slab": "The slab was cut from the bulk crystal, and its lowest 32 atoms are held. Its cell has 64 atoms.", "method": "Plane-wave PAW DFT, with a dipole correction, a 3×3 k-mesh and 0.15 eV of Gaussian smearing, from which the energies are extrapolated to none. r²SCAN+rVV10 (cutoff 570 eV) chose the structures. RPBE (420 eV) and PBEsol (420 eV) relaxed those again wherever they give a value, with no wider search. Each of these has its own lattice constant. In the DFT code each final energy had a search for lower electronic states with collinear spins, which doesn't try every magnetic order. There is no spin–orbit, zero-point or thermal term, and no vibrations were calculated. The free atom is in each method's lowest state, which needn't be the real atom's.", "search": "The learned potentials PET-MAD-S v1.6.0 and PET-OMat-S v1.0.0 (with D3) relaxed 200 random, grown and altered starts, and any that split or came within 4.3 Å of its periodic image was dropped. r²SCAN+rVV10 at 450 eV on a 2×2 k-mesh shifted off Γ began to relax 20 of their low structures, and went on with 8, of which 5 had the full settings. A potential also chose some of the relaxations' steps, but every structure here ends on DFT's own forces (at most 0.06 eV/Å, or 0.08 in the other relaxed methods).", "definitions": "A cluster is heaped if an atom sits on top of others, or stands over 1.2 Å above one and clearly further from the slab, so an upright one counts. Any other is called flat, and can be tilted, puckered or even three-dimensional. Either may be a saddle. One under which a bond of the slab has parted counts apart, as reacted. Reactions, alloying and defects weren't searched for. But for their difference, the energies are of the lower of flat and heaped, and a positive binding is a gain.", "known_errors": "This method missed our own marks against measurements. In r²SCAN+rVV10, dimers' binding on metals had a median error of 47% (0.09 eV; always guessing the measured median gives 34%), too strong in 6 of 14, with the right sign in 10 of 11 changes over 0.1 eV. Lone atoms' binding, nearly all on metals, had a median error of 26% (0.53 eV; always guessing the measured median gives 15%), too strong in 21 of 26, with the right sign in 48 of 62 changes over 0.1 eV. Whether the flat cluster of six is the lower gave the observed wetting in 50 of 59 pairs, and wrongly said 'wets' in 9 and 'does not wet' in 0, while guessing that metals alone are wetted gets 50. No nitride, silica or passivated face was among these. A search of twice the effort from another seed, on 25 random pairs of this sort, ended over 0.1 eV lower for 8 of 129 structures and as much higher for 1 (by at most 1.2 eV, or 11% of that one's binding against free atoms). It found 6 forms that the first hadn't, and missed 3. With a denser mesh (and a metal one layer thicker) or a wider sheet, the binding per atom of 12 clusters of four against free atoms moved by at most 0.09 eV (2%). Heaped less flat moved by at most 0.11 eV (10% of its mean size), but for one case whose new search missed the lowest heap, by 2.0 eV.", "doubts": ["Some of these results are doubtful; see the notes after them."], "energies_eV": {"heaped less flat, for the whole cluster (positive if flat is lower)": {"r²SCAN+rVV10": 0.21, "RPBE": -0.03, "PBEsol": 0.21}, "binding per atom, against lone adatoms": {"r²SCAN+rVV10": 0.47, "RPBE": 0.35, "PBEsol": 0.58}, "binding of the last atom, against a lone adatom": {"r²SCAN+rVV10": 0.67, "RPBE": 0.48, "PBEsol": 0.78}, "energy per atom over the bulk metal": {"r²SCAN+rVV10": 1.51, "RPBE": 1.41, "PBEsol": 1.5}, "binding per atom, against free atoms": {"r²SCAN+rVV10": 6.84, "RPBE": 6.24, "PBEsol": 7.64}, "binding against two clusters, of 4 and 2 atoms": {"r²SCAN+rVV10": 1.43, "RPBE": 1.19, "PBEsol": 1.51}, "binding against two clusters, of 3 and 3 atoms": {"r²SCAN+rVV10": 0.94, "RPBE": 0.71, "PBEsol": 1.06}}, "agreement_on_the_sign": {"heaped less flat, for the whole cluster (positive if flat is lower)": "too close to tell, as a value is within 0.05 eV of zero", "binding per atom, against lone adatoms": "all 3 methods agree"}, "reacted_over_the_lowest_intact_in_r²SCAN+rVV10_eV": -3.44, "structures_in_r²SCAN+rVV10": {"surface_cell_ang": [[11.1, 0.0], [5.55, 9.62]], "flat": {"shape": "planar", "raised_atoms": 0, "distances_between_neighbours_ang": [2.41, 2.5, 2.52, 2.52, 2.59, 2.63, 2.64, 2.66, 2.82], "each_atom's_nearest_in_the_slab_ang": ["Pt 2.62, Pt 2.63, Pt 2.63", "Pt 2.57, Pt 2.65, Pt 2.68", "Pt 2.50, Pt 2.72, Pt 2.73", "Pt 2.49, Pt 2.51, Pt 2.65", "Pt 2.60, Pt 2.64, Pt 2.68", "Pt 2.56, Pt 2.57, Pt 2.61"], "heights_over_the_clean_slab's_highest_atom_but_H_ang": [2.07, 2.13, 2.06, 2.06, 2.13, 2.1], "largest_move_of_a_slab_atom_but_H_ang": 0.27, "bader_charge_e": 3.23, "atoms'_Hirshfeld_moments_muB": [0.0, 0.3, 0.5, 0.0, 0.1, 0.5], "moment_of_the_cell_muB": -0.6, "work_function_eV": 4.36, "binding_within_the_cluster_lifted_off_and_frozen_eV": 18.38, "binding_of_that_frozen_cluster_to_the_slab_eV": 22.66, "distance_to_its_periodic_image_ang": 5.1, "atoms_from_its_middle_ang": ["W 1.37 0.01 -0.02", "W 0.09 -2.17 0.03", "W -1.45 -0.04 -0.03", "W 2.59 -2.27 -0.03", "W -0.09 2.22 0.04", "W -2.51 2.25 0.01"], "nearest_slab_atoms_ang": ["Pt 1.43 -3.30 -1.99", "Pt -2.81 -0.87 -1.97", "Pt 2.92 -0.75 -2.00", "Pt -2.70 4.02 -1.83", "Pt -1.32 1.64 -2.18", "Pt 0.07 -0.82 -2.16", "Pt -4.14 1.57 -1.90", "Pt 1.54 1.69 -2.02", "Pt 0.10 4.05 -1.86", "Pt 4.26 -3.23 -1.86", "Pt -1.37 -3.24 -1.90"]}, "heaped": {"shape": "three-dimensional", "raised_atoms": 1, "distances_between_neighbours_ang": [2.46, 2.5, 2.5, 2.51, 2.51, 2.59, 2.6, 2.6, 2.62, 2.62], "each_atom's_nearest_in_the_slab_ang": ["Pt 2.56, Pt 2.69, Pt 2.70", "Pt 3.90", "Pt 2.59, Pt 2.64, Pt 2.66", "Pt 2.49, Pt 2.84, Pt 2.85", "Pt 2.49, Pt 2.84, Pt 2.85", "Pt 2.59, Pt 2.64, Pt 2.66"], "heights_over_the_clean_slab's_highest_atom_but_H_ang": [2.05, 3.64, 2.1, 2.18, 2.18, 2.1], "largest_move_of_a_slab_atom_but_H_ang": 0.36, "bader_charge_e": 2.85, "atoms'_Hirshfeld_moments_muB": [0.0, 0.0, 0.0, 0.0, 0.0, 0.0], "moment_of_the_cell_muB": 0.0, "work_function_eV": 4.03, "binding_within_the_cluster_lifted_off_and_frozen_eV": 21.84, "binding_of_that_frozen_cluster_to_the_slab_eV": 18.99, "distance_to_its_periodic_image_ang": 6.9, "atoms_from_its_middle_ang": ["W -1.78 1.03 -0.33", "W -0.01 0.00 1.26", "W 0.85 -1.91 -0.27", "W -1.61 -1.47 -0.20", "W 0.47 2.13 -0.20", "W 2.08 0.22 -0.27"], "nearest_slab_atoms_ang": ["Pt -0.44 1.89 -2.50", "Pt -1.85 -0.56 -2.50", "Pt -3.30 1.91 -2.19", "Pt 0.96 -0.55 -2.47", "Pt 2.34 -2.99 -2.16", "Pt 3.76 -0.53 -2.16", "Pt -0.49 -3.03 -2.29", "Pt 2.38 1.94 -2.28", "Pt 0.94 4.26 -2.02", "Pt -3.22 -2.95 -2.02"]}, "reacted": {"shape": "three-dimensional", "distances_between_neighbours_ang": [2.46, 2.48, 2.48, 2.52, 2.53, 2.68, 2.78, 3.15, 3.25], "each_atom's_nearest_in_the_slab_ang": ["Pt 2.67, Pt 2.68, Pt 2.68, Pt 2.69, Pt 2.72, Pt 2.75", "Pt 2.64, Pt 2.83", "Pt 2.68", "Pt 2.50, Pt 2.58, Pt 2.63, Pt 2.73", "Pt 2.51, Pt 2.55, Pt 2.57, Pt 2.67", "Pt 2.54, Pt 2.56, Pt 2.58, Pt 2.59, Pt 2.65, Pt 2.65"], "heights_over_the_clean_slab's_highest_atom_but_H_ang": [-0.06, 2.19, 3.85, 2.0, 2.08, -0.15], "slab_bonds_parted": {"Pt–Pt": 19}, "largest_move_of_a_slab_atom_but_H_ang": 2.83, "bader_charge_e": 4.86, "atoms'_Hirshfeld_moments_muB": [0.0, 0.0, 0.0, 0.0, 0.0, 0.0], "moment_of_the_cell_muB": 0.0, "work_function_eV": 4.2, "distance_to_its_periodic_image_ang": 6.2, "atoms_from_its_middle_ang": ["W -0.05 0.06 -1.71", "W 1.03 -0.36 0.54", "W -0.76 -0.80 2.20", "W -0.27 -2.44 0.35", "W -1.51 0.76 0.43", "W 1.56 2.77 -1.80"], "nearest_slab_atoms_ang": ["Pt -1.43 -2.21 -1.86", "Pt -2.62 3.00 0.50", "Pt 1.44 4.20 -3.89", "Pt -2.67 -1.50 0.46", "Pt 2.80 4.98 -1.46", "Pt -2.85 0.21 -1.70", "Pt 4.12 2.63 -1.47", "Pt 2.81 1.82 -3.86", "Pt 1.54 -2.21 -1.53", "Pt 2.67 0.35 -1.41", "Pt -1.06 2.54 -1.51", "Pt 0.10 4.97 -1.59", "Pt 1.41 -0.62 -3.86", "Pt 0.07 1.79 -3.81", "Pt -1.38 -0.55 -3.97", "Pt 0.06 -4.58 -1.31"]}}, "lone_adatom": {"binding_against_the_free_atom_eV": {"r²SCAN+rVV10": 6.37, "RPBE": 5.89, "PBEsol": 7.06}, "in_r²SCAN+rVV10": {"each_atom's_nearest_in_the_slab_ang": ["Pt 2.32, Pt 2.32, Pt 2.32"], "heights_over_the_clean_slab's_highest_atom_but_H_ang": [1.55], "largest_move_of_a_slab_atom_but_H_ang": 0.29, "bader_charge_e": 1.11, "atoms'_Hirshfeld_moments_muB": [0.0], "moment_of_the_cell_muB": 0.0, "work_function_eV": 4.9}}, "free_atom's_unpaired_electrons": {"r²SCAN+rVV10": 6.0, "RPBE": 6.0, "PBEsol": 6.0}, "bulk_metal_cohesive_energy_eV": {"r²SCAN+rVV10": 8.35, "RPBE": 7.65, "PBEsol": 9.14}, "clean_slab_in_r²SCAN+rVV10": {"work_function_eV": 5.83}, "other_runs": "Those of the lone adatom, the clean slab and the other references are in this pair's record of two atoms, and each smaller cluster's in its own.", "notes_on_the_results": {"doubts": ["With 5 and 6 W a reacted structure lies lower in r²SCAN+rVV10, so the intact ones that the energies use are only metastable.", "The program questioned the state or energy of the lone adatom in r²SCAN+rVV10 (unconfirmed_nonmagnetic_state), the flat cluster of 5 in r²SCAN+rVV10 (unconfirmed_state), the heaped cluster of 5 in r²SCAN+rVV10 (unconfirmed_nonmagnetic_state), the flat cluster in r²SCAN+rVV10 (unconfirmed_state), the heaped cluster in r²SCAN+rVV10 (unconfirmed_nonmagnetic_state) and the clean slab in r²SCAN+rVV10 (unconfirmed_nonmagnetic_state)."]}, "run_times": ["search for a cluster's structures on the learned potential PET-MAD-S v1.6.0 (70 atoms): 488 s on 8 vCPUs (AMD EPYC).", "search for a cluster's structures on the learned potential PET-OMat-S v1.0.0 (70 atoms): 365 s on 8 vCPUs (AMD EPYC).", "r²SCAN+rVV10 points of a first look at a cluster (first steps chosen on PET-MAD-S v1.6.0, corrected to them), in the DFT code, 10 runs (70 atoms): 300 to 1,400 s each on 8 vCPUs (AMD EPYC, Intel Xeon).", "r²SCAN+rVV10 points of a first look at a cluster (first steps chosen on PET-OMat-S v1.0.0, corrected to them), in the DFT code, 10 runs (70 atoms): 338 to 1,292 s each on 8 vCPUs (AMD EPYC, AMD EPYC 9755, Intel Xeon).", "r²SCAN+rVV10 points that relax a cluster (first steps chosen on PET-OMat-S v1.0.0, corrected to them), in the DFT code, 4 runs (70 atoms): 141 to 848 s each on 8 vCPUs (AMD EPYC, Intel Xeon).", "r²SCAN+rVV10 points that relax a cluster (first steps chosen on PET-MAD-S v1.6.0, corrected to them), in the DFT code (70 atoms): 402 s on 8 vCPUs (AMD EPYC).", "r²SCAN+rVV10 points that relax a cluster, with the search for lower states (first steps chosen on PET-OMat-S v1.0.0, corrected to them), in the DFT code, 5 runs (70 atoms): 2,597 to 8,842 s each on 16 vCPUs (AMD EPYC, Intel Xeon, Intel Xeon 6975P-C).", "RPBE points that relax a cluster, with the search for lower states (first steps chosen on PET-OMat-S v1.0.0, corrected to them), in the DFT code, 2 runs (70 atoms): 806 to 918 s each on 16 vCPUs (AMD EPYC 9755, Intel Xeon 6975P-C).", "PBEsol points that relax a cluster, with the search for lower states (first steps chosen on PET-OMat-S v1.0.0, corrected to them), in the DFT code, 2 runs (70 atoms): 276 to 692 s each on 16 vCPUs (AMD EPYC 9R45, Intel Xeon).", "r²SCAN+rVV10 single points of a cluster lifted off its slab, with the search for lower states, in the DFT code, 2 runs (6 atoms): 669 to 931 s each on 8 vCPUs (AMD EPYC 9755)."]}